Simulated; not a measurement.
{"formula": "Y6MoSb2", "space_group": "P-62m", "property": "plasma frequency and Fermi velocity", "method": {"name": "r²SCAN+rVV10", "program": "The DFT code and BoltzTraP2 26.3.1", "known_error": "In our tests on 28 metals, its plasma frequencies missed the measured ones by 13% in the median and were mostly too high, most of all in the magnets Fe and FeSn, at 1.7 and 2.6 times the measured."}, "notes": ["BoltzTraP2 interpolated the bands from 80 irreducible k-points. The sums over the Fermi surface are at 300 K, without spin–orbit coupling. The plasma frequency is Drude's, unscreened. All electrons are taken to have one mean free path λ, which isn't calculated. Correlations that make electrons heavier are left out.", "These are the figures of the magnetic order that is given, and can change much with that order."], "caution": "The crystal's structure or ground state is in some doubt; see the notes after the results.", "structure": {"cell": {"a": 8.149, "c": 4.346}, "sites": [["Y", "3f", 0.4019, 0, 0], ["Y", "3g", 0.7609, 0, 0.5], ["Mo", "1a", 0, 0, 0], ["Sb", "2d", "1/3", "2/3", 0.5]], "relaxed_in": "r²SCAN+rVV10", "starting_structure": "a guess, made by putting other elements into another crystal's structure, and relaxing or resizing it with learned potentials"}, "values": {"plasma_frequency_eV": 1.86, "rms_fermi_velocity_1e5_m_per_s": 2.67, "resistivity_times_mean_free_path_1e-16_ohm_m2": 39.8, "lowest_plasma_frequency_eV": 1.84, "highest_plasma_frequency_eV": 1.91, "resistivity_times_mean_free_path_along_best_axis_1e-16_ohm_m2": 39.5, "resistivity_times_mean_free_path_along_worst_axis_1e-16_ohm_m2": 40.4, "spin_polarisation_of_current_percent": -16}, "ground_state": {"method": "r²SCAN+rVV10", "program": "dft", "energy_above_hull_meV_per_atom": 41, "magnetic_order": "ferrimagnetic"}, "notes_on_the_results": {"notes": ["The plasma frequency is 1.84 eV in the ab plane and 1.91 along c, with a root mean square of 1.86.", "The resistivity times λ is 39.5 × 10⁻¹⁶ Ω m² in the ab plane and 40.4 along c, with a harmonic mean of 39.8.", "The mean plasma frequency is 1.21 eV for the majority spin and 1.42 eV for the minority spin, which add in squares. In these sums the two spins have 0.20 and 0.32 states per eV and atom, with root-mean-square velocities of 2.80 and 2.59 × 10⁵ m/s. With one relaxation time, the current's spin polarisation is 16%, in favour of the minority spin.", "The remaining notes are on the crystal's structure and ground state.", "DFT often gives a metal weak moments that the real one lacks, so this one's may not be real."]}, "run_times": {"this_property": ["r²SCAN+rVV10 single point with band energies, 3 runs (9 atoms, 432 k-points, spin-polarised): from 41 s (bands at 42 k-points) to 57 s (bands at 320 k-points) on 16 vCPUs (AMD EPYC), summing to 2.3 min.", "BoltzTraP2, band interpolation and Boltzmann transport, 2 runs (9 atoms): 5 s (11 bands, 80 irreducible k-points) and 6 s (10 bands, 42 irreducible k-points) on 4 vCPUs (AMD EPYC).", "Together these used 38 vCPU-minutes."]}}